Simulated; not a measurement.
{"material": "P6₃/mmc Cr₂AlC(0001) on P2₁/m PbTi₃O₇(001)", "family": "metals on semiconductors and insulators", "design": {"substrate": "PbTi3O7", "film": "Cr2AlC", "fit": 1}, "method": "One abrupt interface between two stoichiometric slabs in vacuum, at 0 K, with the film strained to the substrate. Indices are on the axes of each space group's standard setting. Each crystal was relaxed beforehand in r²SCAN+rVV10 in VASP. The learned potential PET-MAD ranked its faces and endings, and with D3 chose the arrangement, and but for magnetic metals and some other magnets set the film's thinning and inner displacements and each slab's far face, which DFT holds as they are. r²SCAN+rVV10 in our DFT code (PAW, 480 eV, dipole correction) relaxed up to 6 Å on each side of the interface, and the same atoms of each slab alone, for up to three pairs of endings. The values are those of the pair with the highest work of separation less the cost of its two cuts, which is the potential's less what the bare slabs gain in DFT. Band edges are those of the unstrained bulk crystals in HSE06, plus any spin–orbit shift from r²SCAN in VASP, lined up by the atoms' potentials in each slab's middle, and followed to the interface along any field there.", "check_against_measurements": {"summary": "The barriers were compared with published measurements on 249 pairs, whatever face was measured and with a pair's two barriers related by its measured gap, and were 0.45 eV off for electrons and 0.53 for holes (root mean square), with the largest misses on wide gaps. Their differences between two substrates under one metal beat predicting none, though for electrons only narrowly without the gaps of over 5 eV, but those between two metals on one substrate didn't: they were 0.44 eV off against 0.38, though 70% of those measured at 0.2 eV or more had the right sign. The works were compared with those of 62 pairs, mostly from liquid drops on ceramics or glass and then raised by 28% (the median by which the solid metals' calculated surface energies exceed their liquids' measured surface tensions), and were 0.76 J/m² too high on average, most of all on nitrides, SiC and diamond, and their differences were worse than predicting none (1.04 against 0.54 J/m²). The dipole is unchecked. Where two metals' barriers were calculated to differ by 0.65 eV or more, the measured difference was typically a third of that, so a ranking of metals is the calculation's, and may not hold in real contacts. The 25 electron barriers that were calculated at 0.6 eV or less, with 1.5 eV or more for holes, were 0.5 eV too low on average. About a fifth of the library was added after this comparison: most of its magnets, ordered alloys and semimetals, every crystal of over 24 atoms, and those with Pr, Nd or a noble gas. Eleven electron barriers with those metals, seven of them Cr's, were then 0.77 eV off, or 0.43 without Cr on BN, which was 2.2 eV too low. Three more were stopped unfinished.", "properties": {"electron barrier": {"bar": "missed, with an error in a change of substrate of 0.63 eV, against a bar of 0.40 and 1.31 for predicting no change", "least_change_taken_as_resolved": "0.65 eV"}, "hole barrier": {"bar": "missed, with an error in a change of substrate of 0.80 eV, against a bar of 0.40 and 1.71 for predicting no change", "least_change_taken_as_resolved": "0.8 eV"}}, "failed": {"a barrier's change between two metals on one substrate": "an error of 0.44 eV, against a bar of 0.40 and 0.38 for predicting no change", "work of separation": "an error in a change of 1.04 J/m², against a bar of 0.45 and 0.54 for predicting no change"}}, "known_limit": "Against measurements of liquid metals on crystals with a gap, this method's works of separation did worse than predicting no change. They are those of ideal, clean faces, and can be many times the measured ones, above all on diamond, SiC and nitrides.", "warnings": ["Cr₂AlC is taken to have no magnetic order, and so has no spin here, whether or not r²SCAN would give it a moment.", "Nothing tests how far the two crystals would react in time, or whether this interface could be grown. Other faces, endings or oxygen contents can give very different values."], "substrate": {"formula": "PbTi3O7", "space_group": "P2_1/m", "lattice_lengths_A": [6.585, 3.808, 10.722], "face": "(001)", "cells_in_the_ending": 1, "outer_planes_before_relaxing": "O, TiO at 0.8 Å, O at 1.0 Å, Ti at 1.6 Å", "on_the_relaxed_bare_face": "each element's outermost atom lies at a depth of 0.0 Å for O, 0.7 Å for Ti and 5.8 Å for Pb", "hse06_gap_eV": 3.29, "r2scan_rvv10_gap_without_spin_orbit_coupling_eV": 2.32, "spin_orbit_coupling_included": true, "bare_ionisation_energy_eV": 7.19, "bare_electron_affinity_eV": 3.9}, "film": {"formula": "Cr2AlC", "space_group": "P6_3/mmc", "lattice_lengths_A": [2.824, 2.824, 12.603], "face": "(0001)", "cells_in_the_ending": 1, "outer_planes_before_relaxing": "Cr, C at 1.1 Å, Cr at 2.1 Å", "on_the_relaxed_bare_face": "each element's outermost atom lies at a depth of 0.0 Å for Cr, 1.0 Å for C and 4.1 Å for Al", "note": "The lattice lengths are the unstrained crystal's, and the bare levels the strained film's.", "bare_work_function_eV": 4.67}, "fit": "7 cells of Cr₂AlC(0001) on 2 of PbTi₃O₇(001), with [5-4-10] along [1-10], in 50.1 Å² and 144 atoms; the film is strained by +1.9% and +1.8% in the plane and −1.5% along its normal", "values": {"electron_barrier_eV": 0.59, "hole_barrier_eV": 2.69, "work_of_separation_J_per_m2": 2.55, "shortest_distance_across_A": 1.83, "interface_dipole_eV": 0.18}, "standard_errors": {}, "definitions": {"electron_barrier_eV": "The substrate's conduction edge less the Fermi level.", "hole_barrier_eV": "The Fermi level less the substrate's valence edge.", "work_of_separation_J_per_m2": "The energy to part the interface into two relaxed slabs, with the film still strained.", "shortest_distance_across_A": "The shortest distance between an atom of the substrate and one of the film.", "interface_dipole_eV": "How far joining raises the film's levels against the substrate's, from where a common vacuum level puts them."}, "search": ["the learned potential PET-MAD, with D3's dispersion, relaxed 64 placings of 4 pairs of endings, and has a work of separation of 2.49 J/m² for this one", "PbTi₃O₇ ends, before relaxing and in one cell of its face, in O, TiO at 0.8 Å, O at 1.0 Å, Ti at 1.6 Å", "Cr₂AlC ends, before relaxing and in one cell of its face, in Cr, C at 1.1 Å, Cr at 2.1 Å"], "other_endings": ["in the same DFT with PbTi₃O₇ ending in PbO, TiO at 0.9 Å, O at 1.3 Å, O₂ at 2.5 Å, which ranks 0.40 J/m² behind: electron barrier 0.71 eV, hole barrier 2.57 eV, dipole +1.16 eV and work of separation 2.15 J/m², with a bare ionisation energy of 6.09 eV for PbTi₃O₇ and Cr–O nearest across (its joined cell's furthest atom, of O, moved 2.38 Å; less sure, for a rearranged joined cell)", "in the same DFT with PbTi₃O₇ ending in PbO, TiO at 0.9 Å, O at 1.3 Å, O₂ at 2.5 Å and Cr₂AlC ending in Al, Cr at 2.1 Å, which ranks 0.59 J/m² behind: electron barrier 0.90 eV, hole barrier 2.39 eV, dipole +0.81 eV and work of separation 1.91 J/m², with a bare ionisation energy of 6.09 eV for PbTi₃O₇, a bare work function of 4.51 eV for Cr₂AlC and Al–O nearest across (its joined cell's furthest atom, of O, moved 2.33 Å; less sure, for a rearranged joined cell)"], "bonding": "shortest distance across 1.83 Å (Cr–O, the film's atom first); contacts within 1.17 times their covalent radii and 0.7 Å of both atoms' shortest: Cr–O 14.0 per nm² at 1.83–2.17 Å, Cr–Ti 4.0 per nm² at 2.44–2.68 Å", "structure": {"cell_A": [[3.808, 6.585, 0.0], [-3.808, 6.585, 0.0], [0.0, 0.0, 46.08]], "symbols": "O Pb Ti O O O O Ti Pb O O Ti O O Ti O O Ti O O Ti O O Pb Ti O O O O Ti Pb O O Ti O O Ti O O Ti O O Ti O O Pb Ti O O O O Ti Pb O O Ti O O Ti O O Ti O O Ti O O Pb Ti O O O O Ti Pb O O Ti O O Ti O O Ti O O Ti O Al Cr C Cr Al Cr C Cr Al Cr C Cr Al Cr C Cr Al Cr C Cr Al Cr C Cr Al Cr C Cr Al Cr C Cr Al Cr C Cr Al Cr C Cr Al Cr C Cr Al Cr C Cr Al Cr C Cr Al Cr C Cr", "substrate_atoms": 88, "positions_from_the_learned_potential_A": [[-0.95, 7.76, 6.91], [0.95, 2.67, 7.16], [2.85, 6.39, 8.12], [0.95, 6.57, 8.41], [-0.95, 11.15, 8.07], [0.95, 2.52, 9.48], [-0.96, 7.14, 9.93], [-2.86, 7.36, 10.2], [-0.95, 10.41, 10.32], [0.95, 5.47, 10.92], [-2.86, 7.72, 12.1], [0.95, 5.73, 12.72], [0.95, 3.81, 13.01], [2.86, 5.81, 13.12], [0.95, 2.18, 13.69], [-0.95, 8.5, 14.15], [-2.86, 6.68, 14.6], [2.86, 6.42, 15.06], [0.95, 2.79, 15.62], [-0.95, 11.37, 15.74], [-0.95, 9.45, 16.03], [-0.95, 7.48, 16.65], [-0.95, 9.74, 17.82], [0.95, 4.88, 18.07], [-0.95, 7.86, 18.6], [-2.86, 8.07, 18.89], [2.86, 6.07, 19.09], [0.95, 4.05, 20.26], [-0.95, 8.64, 20.46], [0.95, 2.26, 20.75], [2.86, 5.24, 21.28], [-2.86, 6.97, 21.53], [0.9, 2.58, 22.72], [-2.86, 7.22, 23.33], [0.89, 5.29, 23.44], [-0.93, 7.33, 23.77], [0.94, 3.71, 24.24], [-0.9, 10.12, 24.64], [-2.87, 8.18, 25.22], [-0.95, 8.08, 25.62], [0.97, 4.54, 25.97], [2.68, 6.5, 26.83], [-0.94, 11.15, 26.47], [-1.1, 9.29, 27.01], [2.85, 7.76, 6.91], [0.95, 9.25, 7.16], [-0.96, 6.39, 8.12], [-2.86, 6.57, 8.41], [-0.95, 4.56, 8.07], [0.95, 9.1, 9.48], [2.85, 7.14, 9.93], [0.95, 7.36, 10.2], [-0.95, 3.82, 10.32], [-2.86, 5.47, 10.92], [0.95, 7.72, 12.1], [-2.86, 5.73, 12.72], [0.95, 10.39, 13.01], [-0.95, 5.81, 13.12], [0.95, 8.76, 13.69], [-0.95, 1.92, 14.15], [0.95, 6.68, 14.6], [-0.95, 6.42, 15.06], [0.95, 9.37, 15.62], [-0.95, 4.78, 15.74], [-0.95, 2.87, 16.03], [2.86, 7.48, 16.65], [-0.95, 3.15, 17.82], [0.95, 11.46, 18.07], [2.86, 7.86, 18.6], [0.95, 8.07, 18.89], [-0.95, 6.07, 19.09], [0.95, 10.63, 20.26], [-0.95, 2.05, 20.46], [0.95, 8.84, 20.75], [-0.95, 5.24, 21.28], [0.95, 6.97, 21.53], [1.02, 9.22, 22.71], [0.96, 7.19, 23.33], [-2.78, 5.33, 23.68], [2.84, 7.21, 23.88], [1.0, 10.22, 24.22], [-0.97, 3.45, 24.83], [0.97, 8.29, 25.22], [2.85, 8.01, 25.73], [0.99, 11.15, 26.53], [-0.79, 6.59, 26.7], [-0.86, 4.68, 26.54], [-0.72, 2.53, 27.38], [-0.64, 2.42, 39.17], [1.54, 8.69, 37.02], [2.63, 7.44, 35.99], [-0.64, 2.42, 34.92], [1.52, 8.69, 32.86], [-0.62, 2.43, 30.89], [2.64, 7.46, 29.84], [1.67, 8.74, 28.79], [1.54, 4.3, 39.17], [-0.09, 3.99, 37.02], [0.99, 2.73, 35.99], [1.54, 4.3, 34.92], [-0.1, 4.03, 32.86], [1.51, 4.34, 30.79], [1.02, 2.75, 29.8], [-0.2, 3.91, 28.77], [-1.18, 5.24, 39.17], [-2.81, 4.93, 37.02], [-1.73, 3.67, 35.99], [-1.18, 5.24, 34.92], [-2.81, 4.94, 32.84], [-1.2, 5.31, 30.75], [-1.76, 3.71, 29.84], [0.98, 11.44, 28.64], [1.0, 7.12, 39.17], [-0.64, 6.81, 37.02], [0.45, 5.56, 35.99], [1.0, 7.12, 34.92], [-0.65, 6.81, 32.84], [0.96, 7.12, 30.77], [0.48, 5.55, 29.67], [-0.63, 6.7, 28.64], [-1.72, 8.06, 39.17], [0.45, 1.17, 37.02], [-2.27, 6.5, 35.99], [-1.72, 8.07, 34.92], [0.48, 1.15, 32.85], [-1.69, 8.01, 30.71], [-2.31, 6.51, 29.57], [0.32, 1.33, 28.74], [0.45, 9.94, 39.17], [-1.18, 9.63, 37.02], [-0.09, 8.38, 35.99], [0.45, 9.95, 34.92], [-1.19, 9.61, 32.84], [0.43, 9.93, 30.8], [-0.06, 8.34, 29.64], [-1.16, 9.67, 28.8], [-0.09, 12.77, 39.17], [2.08, 5.87, 37.02], [-0.64, 11.2, 35.99], [-0.09, 12.77, 34.92], [2.1, 5.88, 32.85], [-0.03, 12.77, 30.76], [-0.65, 11.23, 29.78], [2.18, 5.95, 28.7]], "relaxed_positions_A": [[-0.95, 7.76, 6.91], [0.95, 2.67, 7.16], [2.85, 6.39, 8.12], [0.95, 6.57, 8.41], [-0.95, 11.15, 8.07], [0.95, 2.52, 9.48], [-0.96, 7.14, 9.93], [-2.86, 7.36, 10.2], [-0.95, 10.41, 10.32], [0.95, 5.47, 10.92], [-2.86, 7.72, 12.1], [0.95, 5.73, 12.72], [0.95, 3.81, 13.01], [2.86, 5.81, 13.12], [0.95, 2.18, 13.69], [-0.95, 8.5, 14.15], [-2.86, 6.68, 14.6], [2.86, 6.42, 15.06], [0.95, 2.79, 15.62], [-0.95, 11.37, 15.74], [-0.95, 9.45, 16.03], [-0.95, 7.48, 16.65], [-0.95, 9.74, 17.82], [0.95, 4.88, 18.07], [-0.95, 7.86, 18.6], [-2.86, 8.07, 18.89], [2.86, 6.07, 19.09], [0.95, 4.05, 20.26], [-0.95, 8.64, 20.46], [0.95, 2.26, 20.75], [2.86, 5.24, 21.28], [-2.86, 6.97, 21.53], [0.9, 2.6, 22.69], [-2.88, 7.25, 23.35], [0.87, 5.31, 23.46], [-0.94, 7.35, 23.78], [0.93, 3.72, 24.26], [-0.91, 10.15, 24.63], [-2.87, 8.23, 25.19], [-0.95, 8.09, 25.63], [0.96, 4.54, 25.97], [2.61, 6.5, 26.81], [-0.95, 11.2, 26.46], [-1.09, 9.36, 26.98], [2.85, 7.76, 6.91], [0.95, 9.25, 7.16], [-0.96, 6.39, 8.12], [-2.86, 6.57, 8.41], [-0.95, 4.56, 8.07], [0.95, 9.1, 9.48], [2.85, 7.14, 9.93], [0.95, 7.36, 10.2], [-0.95, 3.82, 10.32], [-2.86, 5.47, 10.92], [0.95, 7.72, 12.1], [-2.86, 5.73, 12.72], [0.95, 10.39, 13.01], [-0.95, 5.81, 13.12], [0.95, 8.76, 13.69], [-0.95, 1.92, 14.15], [0.95, 6.68, 14.6], [-0.95, 6.42, 15.06], [0.95, 9.37, 15.62], [-0.95, 4.78, 15.74], [-0.95, 2.87, 16.03], [2.86, 7.48, 16.65], [-0.95, 3.15, 17.82], [0.95, 11.46, 18.07], [2.86, 7.86, 18.6], [0.95, 8.07, 18.89], [-0.95, 6.07, 19.09], [0.95, 10.63, 20.26], [-0.95, 2.05, 20.46], [0.95, 8.84, 20.75], [-0.95, 5.24, 21.28], [0.95, 6.97, 21.53], [1.02, 9.24, 22.68], [0.96, 7.2, 23.34], [-2.77, 5.35, 23.69], [2.84, 7.22, 23.87], [0.99, 10.24, 24.21], [-0.98, 3.46, 24.83], [0.96, 8.34, 25.2], [2.84, 8.05, 25.77], [0.98, 11.2, 26.59], [-0.78, 6.6, 26.67], [-0.87, 4.69, 26.58], [-0.7, 2.51, 27.37], [-0.62, 2.4, 39.18], [1.55, 8.68, 37.04], [2.64, 7.42, 36.0], [-0.62, 2.4, 34.94], [1.52, 8.66, 32.88], [-0.62, 2.41, 30.94], [2.65, 7.44, 29.87], [1.68, 8.71, 28.83], [1.55, 4.28, 39.18], [-0.08, 3.97, 37.04], [1.01, 2.72, 36.0], [1.55, 4.29, 34.94], [-0.07, 4.02, 32.88], [1.53, 4.31, 30.78], [1.04, 2.72, 29.83], [-0.18, 3.87, 28.77], [-1.17, 5.22, 39.18], [-2.8, 4.91, 37.04], [-1.71, 3.66, 36.0], [-1.17, 5.23, 34.94], [-2.79, 4.91, 32.87], [-1.19, 5.26, 30.78], [-1.74, 3.68, 29.85], [0.99, 11.44, 28.67], [1.01, 7.11, 39.18], [-0.63, 6.79, 37.04], [0.46, 5.54, 36.0], [1.01, 7.11, 34.94], [-0.62, 6.8, 32.88], [0.98, 7.08, 30.77], [0.48, 5.53, 29.65], [-0.63, 6.73, 28.67], [-1.71, 8.05, 39.18], [0.46, 1.15, 37.04], [-2.26, 6.48, 36.0], [-1.71, 8.05, 34.94], [0.5, 1.12, 32.88], [-1.68, 8.0, 30.77], [-2.29, 6.48, 29.61], [0.36, 1.27, 28.81], [0.46, 9.93, 39.18], [-1.17, 9.62, 37.04], [-0.08, 8.36, 36.0], [0.46, 9.93, 34.94], [-1.19, 9.61, 32.87], [0.45, 9.92, 30.81], [-0.04, 8.33, 29.68], [-1.15, 9.6, 28.79], [-0.08, 12.75, 39.18], [2.09, 5.85, 37.04], [-0.63, 11.18, 36.0], [-0.08, 12.75, 34.94], [2.11, 5.86, 32.87], [-0.05, 12.74, 30.79], [-0.64, 11.19, 29.75], [2.18, 5.92, 28.7]], "largest_force_eV_per_A": 0.05}, "run_times": ["structure search with the learned potential PET-MAD and D3 (144 atoms): 389 s on 16 vCPUs (AMD EPYC).", "r²SCAN+rVV10 potentials and edges of a bulk crystal in our DFT code (22 atoms): 18 s on 16 vCPUs (AMD EPYC).", "HSE06 band edges of a bulk crystal in our DFT code (22 atoms): 10 s on 60 vCPUs (AMD EPYC).", "r²SCAN+rVV10 relaxation of a slab in our DFT code, 7 runs (56 to 144 atoms): 72 to 1,042 s each on 16 vCPUs (AMD EPYC, Intel Xeon).", "r²SCAN+rVV10 single point of a slab in our DFT code, 7 runs (56 to 144 atoms): 51 to 466 s each on 16 vCPUs (AMD EPYC)."]}